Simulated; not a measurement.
{"formula": "Sc3MnRh4", "space_group": "R-3m", "property": "magnetic ground state among collinear orders", "method": {"name": "r²SCAN", "program": "dft", "known_error": "On metals of V to Ni other than oxides and halides in our tests, it told rightly whether a magnet has a net moment or is an antiferromagnet in 82 of 96, made strong magnets' net moments 14% too large on average, and gave moments to 13 of 22 that have no magnetic order. Its competing phases and elements may have used any of our builds. Put on one zero, their energies agreed within 0.13 meV per atom in nine of ten, but about one magnetic run in fifty ended in another state."}, "notes": ["The moments are spins alone, and a site's is that within a sphere whose radius is about 0.4 of its atom's shortest bond.", "A label such as Sc1 counts that element's sites, in the structure's order.", "The polarisation is averaged over about 0.1 eV.", "Moments that are too large can reverse the polarisation's sign, as they do in iron.", "In our tests r²SCAN made most magnetic metals' net moments too large, a few by over half. A weak moment can be several times too large, and even a large one may not be real."], "caution": "Some of these results are doubtful; see the notes after them.", "values": {"magnetic_order": "ferromagnetic", "kind_of_order_is_decided_in_this_method": true, "net_moment_μB_per_formula_unit": 4.54, "magnetisation_T": 0.42, "site_moments_μB": {"Sc1": -0.07, "Sc2": -0.07, "Mn": 4.07, "Rh1": 0.31, "Rh2": 0.16}, "spin_polarisation_at_fermi_level_percent": 23, "list_of_orders": [{"order": "parallel spins", "energy_meV_per_magnetic_atom": 0}, {"order": "spins opposed in none of the Mn–Mn pairs at 4.48 Å and half at 7.76 Å", "energy_meV_per_magnetic_atom": 32}, {"order": "spins opposed in none of the Mn–Mn pairs at 4.48 Å and all at 7.76 Å", "energy_meV_per_magnetic_atom": 55}, {"order": "spins opposed in 2/3 of the Mn–Mn pairs at 4.48 Å and 2/3 at 7.76 Å", "energy_meV_per_magnetic_atom": 98}]}, "structure": {"cell": {"a": 4.477, "c": 21.95}, "sites": [["Sc", "3a", 0, 0, 0], ["Sc", "6c", 0, 0, 0.246], ["Mn", "3b", 0, 0, 0.5], ["Rh", "6c", 0, 0, 0.1246], ["Rh", "6c", 0, 0, 0.3755]], "relaxed_in": "r²SCAN", "starting_structure": "a guess, made by putting other elements into another crystal's structure, and relaxing or resizing it with learned potentials"}, "ground_state": {"method": "r²SCAN", "program": "dft", "energy_above_hull_meV_per_atom": 3}, "notes_on_the_results": {"notes": ["By their coarse meshes of k-points, the list's energies can be several meV off.", "This is the lowest state found from six collinear starts. The list's distances and energies, per Mn, are from rougher runs with fewer k-points, on the structure relaxed from parallel spins. With the full k-points, and relaxed only where that promised a gain, the best other state of short period (spins opposed in none of the pairs at 4.48 Å and all at 7.76 Å) lies 47 meV per Mn higher. An order that turns over less often, as with two layers up and two down, or unevenly, as with one spin in four, lies closer to parallel spins, at +32 meV per Mn in the rougher runs, but isn't counted as the best other state. The list leaves out further states, from +99 up."]}}